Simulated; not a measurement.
{"series": "The ideal strength of diamond-cubic crystals in shear on (1 1 0) along [0 0 1]", "what_changes": "the crystal", "about": "These values are gathered from the members' own records, and the series may have further members that aren't given here. A pair of members is compared in the methods that have both. The methods disagree on it if two put it in opposite orders, each by more than any stated margin, and it's otherwise too close to tell if one is within that margin. Signs are counted likewise. A percentage is null where the mean size is within the margin. Agreement between methods doesn't show that they're right.", "quantities": [{"quantity": "the peak stress, in GPa", "methods_and_checks": ["The ideal strength is the first peak of the true stress against the engineering strain, along a path that keeps the cell's periodicity and the symmetry that the load leaves. It is an upper bound for a crystal with no defects, and real ones usually fail far below it. Each functional followed its own path in VASP 6.6.1 (a patched build), but any value of HSE06's is an estimate from a single point. On the cases calculated so far, the main method missed its check against published measurements, most of them taken from abstracts or at second hand: a crystal's lowest limit in shear differed from the stress at an indenter's first pop-in by 38% (1.9 GPa) at the median of 22 crystals, and was the higher in 12, and the order was right in 83% of the pairs whose measurements differ by over 30%."], "members": [{"member": "diamond-cubic C", "r2SCAN": 89.3, "PBEsol": 92.7, "RPBE": 81.7, "HSE06": 101.6}, {"member": "diamond-cubic Si", "r2SCAN": 19.2, "PBEsol": 15.3, "RPBE": 16.4, "HSE06": 19.3}, {"member": "diamond-cubic Ge", "note": "HSE06's estimate is rough, since on its coarser k-mesh the same estimate of r²SCAN's own stress is 16% off.", "r2SCAN": 12.7, "PBEsol": 10.4, "RPBE": 9.43, "HSE06": 13.5}], "agreement": {"margin": 0.2, "all methods": {"on_each_member's_sign": {"agree": 3, "disagree": 0}, "on_each_pair's_order": {"agree": 3, "disagree": 0}}, "PBEsol against r2SCAN": {"on_each_member's_sign": {"agree": 3, "disagree": 0}, "on_each_pair's_order": {"agree": 3, "disagree": 0}, "mean_difference": -0.933, "mean_absolute_difference_as_percent_of_the_mean_size": 7.9, "mean_absolute_difference_in_changes_between_members_as_percent_of_their_mean_size": 9.5}, "RPBE against r2SCAN": {"on_each_member's_sign": {"agree": 3, "disagree": 0}, "on_each_pair's_order": {"agree": 3, "disagree": 0}, "mean_difference": -4.56, "mean_absolute_difference_as_percent_of_the_mean_size": 11.3, "mean_absolute_difference_in_changes_between_members_as_percent_of_their_mean_size": 6.3}, "HSE06 against r2SCAN": {"on_each_member's_sign": {"agree": 3, "disagree": 0}, "on_each_pair's_order": {"agree": 3, "disagree": 0}, "mean_difference": 4.4, "mean_absolute_difference_as_percent_of_the_mean_size": 10.9, "mean_absolute_difference_in_changes_between_members_as_percent_of_their_mean_size": 15.9}}}, {"quantity": "the strain at the peak, in per cent", "methods_and_checks": ["The ideal strength is the first peak of the true stress against the engineering strain, along a path that keeps the cell's periodicity and the symmetry that the load leaves. It is an upper bound for a crystal with no defects, and real ones usually fail far below it. Each functional followed its own path in VASP 6.6.1 (a patched build), but any value of HSE06's is an estimate from a single point. On the cases calculated so far, the main method missed its check against published measurements, most of them taken from abstracts or at second hand: a crystal's lowest limit in shear differed from the stress at an indenter's first pop-in by 38% (1.9 GPa) at the median of 22 crystals, and was the higher in 12, and the order was right in 83% of the pairs whose measurements differ by over 30%."], "members": [{"member": "diamond-cubic C", "r2SCAN": 19.2, "PBEsol": 21.0, "RPBE": 19.2}, {"member": "diamond-cubic Si", "r2SCAN": 31.5, "PBEsol": 28.0, "RPBE": 28.0}, {"member": "diamond-cubic Ge", "note": "HSE06's estimate is rough, since on its coarser k-mesh the same estimate of r²SCAN's own stress is 16% off.", "r2SCAN": 28.0, "PBEsol": 24.5, "RPBE": 26.3}], "agreement": {"margin": 2.0, "all methods": {"on_each_member's_sign": {"agree": 3, "disagree": 0}, "on_each_pair's_order": {"agree": 2, "disagree": 0, "too_close_to_tell": 1}}, "PBEsol against r2SCAN": {"on_each_member's_sign": {"agree": 3, "disagree": 0}, "on_each_pair's_order": {"agree": 3, "disagree": 0}, "mean_difference": -1.73, "mean_absolute_difference_as_percent_of_the_mean_size": 11.2, "mean_absolute_difference_in_changes_between_members_as_percent_of_their_mean_size": 43.1}, "RPBE against r2SCAN": {"on_each_member's_sign": {"agree": 3, "disagree": 0}, "on_each_pair's_order": {"agree": 2, "disagree": 0, "too_close_to_tell": 1}, "mean_difference": -1.73, "mean_absolute_difference_as_percent_of_the_mean_size": 6.6, "mean_absolute_difference_in_changes_between_members_as_percent_of_their_mean_size": 28.5}}}]}